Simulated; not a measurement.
{"material": "P-3m1 SiTe₂(01-11) on Fm-3m GeTe(100)", "family": "metals on semiconductors and insulators", "design": {"substrate": "GeTe Fm-3m", "film": "SiTe2", "fit": 1}, "method": "One abrupt interface between two stoichiometric slabs in vacuum, at 0 K, with the film strained to the substrate. Indices are on the axes of each space group's standard setting. Each crystal was relaxed beforehand in r²SCAN+rVV10 in VASP. The learned potential PET-MAD ranked its faces and endings, and with D3 chose the arrangement, and but for magnetic metals and some other magnets set the film's thinning and inner displacements and each slab's far face, which DFT holds as they are. r²SCAN+rVV10 in our DFT code (PAW, 480 eV, dipole correction) relaxed up to 6 Å on each side of the interface, and the same atoms of each slab alone, for up to three pairs of endings. The values are those of the pair with the highest work of separation less the cost of its two cuts, which is the potential's less what the bare slabs gain in DFT. Band edges are those of the unstrained bulk crystals in HSE06, plus any spin–orbit shift from r²SCAN in VASP, lined up by the atoms' potentials in each slab's middle, and followed to the interface along any field there.", "check_against_measurements": {"summary": "The barriers were compared with published measurements on 249 pairs, whatever face was measured and with a pair's two barriers related by its measured gap, and were 0.45 eV off for electrons and 0.53 for holes (root mean square), with the largest misses on wide gaps. Their differences between two substrates under one metal beat predicting none, though for electrons only narrowly without the gaps of over 5 eV, but those between two metals on one substrate didn't: they were 0.44 eV off against 0.38, though 70% of those measured at 0.2 eV or more had the right sign. The works were compared with those of 62 pairs, mostly from liquid drops on ceramics or glass and then raised by 28% (the median by which the solid metals' calculated surface energies exceed their liquids' measured surface tensions), and were 0.76 J/m² too high on average, most of all on nitrides, SiC and diamond, and their differences were worse than predicting none (1.04 against 0.54 J/m²). The dipole is unchecked. Where two metals' barriers were calculated to differ by 0.65 eV or more, the measured difference was typically a third of that, so a ranking of metals is the calculation's, and may not hold in real contacts. The 25 electron barriers that were calculated at 0.6 eV or less, with 1.5 eV or more for holes, were 0.5 eV too low on average. About a fifth of the library was added after this comparison: most of its magnets, ordered alloys and semimetals, every crystal of over 24 atoms, and those with Pr, Nd or a noble gas. Eleven electron barriers with those metals, seven of them Cr's, were then 0.77 eV off, or 0.43 without Cr on BN, which was 2.2 eV too low. Three more were stopped unfinished.", "properties": {"electron barrier": {"bar": "missed, with an error in a change of substrate of 0.63 eV, against a bar of 0.40 and 1.31 for predicting no change", "least_change_taken_as_resolved": "0.65 eV"}, "hole barrier": {"bar": "missed, with an error in a change of substrate of 0.80 eV, against a bar of 0.40 and 1.71 for predicting no change", "least_change_taken_as_resolved": "0.8 eV"}}, "failed": {"a barrier's change between two metals on one substrate": "an error of 0.44 eV, against a bar of 0.40 and 0.38 for predicting no change", "work of separation": "an error in a change of 1.04 J/m², against a bar of 0.45 and 0.54 for predicting no change"}}, "known_limit": "Against measurements of liquid metals on crystals with a gap, this method's works of separation did worse than predicting no change. They are those of ideal, clean faces, and can be many times the measured ones, above all on diamond, SiC and nitrides. Our DFT code often warns that a k-mesh, which is shifted off Γ, lacks the crystal's symmetry. For 107 bulk crystals with that warning, the HSE06 gaps were within 0.1 eV of VASP's. Its effect on the slabs is untested.", "warnings": ["Spin–orbit coupling may close or invert GeTe's gap, which these edges don't allow for, so they may be out by a few tenths of an eV.", "Nothing tests how far the two crystals would react in time, or whether this interface could be grown. Other faces, endings or oxygen contents can give very different values."], "caution": "Some of these results are doubtful; see the notes after them.", "substrate": {"formula": "GeTe", "space_group": "Fm-3m", "lattice_lengths_A": [5.945, 5.945, 5.945], "face": "(100)", "cells_in_the_ending": 1, "outer_planes_before_relaxing": "GeTe, GeTe at 3.0 Å", "on_the_relaxed_bare_face": "each element's outermost atom lies at a depth of 0.0 Å for Te and 0.2 Å for Ge", "hse06_gap_eV": 0.28, "r2scan_rvv10_gap_without_spin_orbit_coupling_eV": 0.12, "spin_orbit_coupling_included": true, "bare_ionisation_energy_eV": 4.32, "bare_electron_affinity_eV": 4.04}, "film": {"formula": "SiTe2", "space_group": "P-3m1", "lattice_lengths_A": [3.786, 3.786, 6.783], "face": "(01-11)", "cells_in_the_ending": 1, "outer_planes_before_relaxing": "SiTe, Te at 0.6 Å, SiTe at 3.1 Å", "on_the_relaxed_bare_face": "each element's outermost atom lies at a depth of 0.0 Å for Te and 1.7 Å for Si", "note": "The lattice lengths are the unstrained crystal's, and the bare levels the strained film's.", "bare_work_function_eV": 4.68}, "fit": "5 cells of SiTe₂(01-11) on 8 of GeTe(100), with [10-1-1] along [01-3], in 141.4 Å² and 188 atoms; the film is strained by −0.2% and −0.7% in the plane and +0.6% along its normal", "values": {"electron_barrier_eV": 0.62, "hole_barrier_eV": -0.33, "work_of_separation_J_per_m2": 0.3, "shortest_distance_across_A": 2.66, "interface_dipole_eV": 0.02}, "standard_errors": {"electron_barrier_eV": 0.33, "hole_barrier_eV": 0.33, "interface_dipole_eV": 0.33}, "definitions": {"electron_barrier_eV": "The substrate's conduction edge less the Fermi level.", "hole_barrier_eV": "The Fermi level less the substrate's valence edge.", "work_of_separation_J_per_m2": "The energy to part the interface into two relaxed slabs, with the film still strained.", "shortest_distance_across_A": "The shortest distance between an atom of the substrate and one of the film.", "interface_dipole_eV": "How far joining raises the film's levels against the substrate's, from where a common vacuum level puts them.", "standard_errors": "Rough allowances for tied endings, a field in a slab, charge in r²SCAN's bands or a semimetal's gap on the k-mesh. They aren't statistical, and leave out the method's own error."}, "search": ["the learned potential PET-MAD, with D3's dispersion, relaxed 32 placings, and has a work of separation of 0.30 J/m² for this one", "GeTe ends, before relaxing and in one cell of its face, in GeTe, GeTe at 3.0 Å", "SiTe₂ ends, before relaxing and in one cell of its face, in SiTe, Te at 0.6 Å, SiTe at 3.1 Å"], "other_endings": [], "bonding": "shortest distance across 2.66 Å (Si–Ge, the film's atom first); contacts within 1.17 times their covalent radii and 0.7 Å of both atoms' shortest: Si–Ge 0.7 per nm² at 2.66 Å, Te–Ge 3.5 per nm² at 2.77–2.99 Å", "structure": {"cell_A": [[4.204, 8.407, 0.0], [-12.611, 8.407, 0.0], [0.0, 0.0, 48.0]], "symbols": "Ge Te Ge Te Ge Te Ge Te Ge Te Ge Te Ge Te Ge Te Ge Te Ge Te Ge Te Ge Te Ge Te Ge Te Ge Te Ge Te Ge Te Ge Te Ge Te Ge Te Ge Te Ge Te Ge Te Ge Te Ge Te Ge Te Ge Te Ge Te Ge Te Ge Te Ge Te Ge Te Ge Te Ge Te Ge Te Ge Te Ge Te Ge Te Ge Te Ge Te Ge Te Ge Te Ge Te Ge Te Ge Te Ge Te Ge Te Ge Te Ge Te Ge Te Ge Te Ge Te Ge Te Ge Te Ge Te Ge Te Ge Te Ge Te Ge Te Ge Te Ge Te Ge Te Ge Te Ge Te Te Si Te Te Si Te Te Si Te Te Si Te Te Si Te Te Si Te Te Si Te Te Si Te Te Si Te Te Si Te Te Si Te Te Si Te Te Si Te Te Si Te Te Si Te Te Si Te Te Si Te Te Si Te Te Si Te Te Si Te", "substrate_atoms": 128, "positions_from_the_learned_potential_A": [[-6.3, 10.68, 7.16], [-8.41, 8.29, 6.98], [-8.41, 8.5, 9.82], [-6.3, 10.41, 9.94], [-6.31, 10.51, 12.96], [-8.41, 8.41, 12.96], [-8.41, 8.41, 15.93], [-6.31, 10.51, 15.93], [-6.31, 10.51, 18.9], [-8.41, 8.41, 18.9], [-8.41, 8.41, 21.88], [-6.31, 10.51, 21.88], [-6.46, 10.54, 25.16], [-8.38, 8.42, 24.81], [-8.9, 8.4, 29.06], [-6.33, 10.6, 27.95], [-6.3, 14.88, 7.16], [-8.41, 12.49, 6.98], [-8.41, 12.7, 9.82], [-6.3, 14.61, 9.94], [-6.31, 14.71, 12.96], [-8.41, 12.61, 12.96], [-8.41, 12.61, 15.93], [-6.31, 14.71, 15.93], [-6.31, 14.71, 18.9], [-8.41, 12.61, 18.9], [-8.41, 12.61, 21.88], [-6.31, 14.71, 21.88], [-6.38, 14.84, 25.11], [-8.36, 12.63, 24.9], [-8.79, 12.74, 27.99], [-6.25, 14.73, 27.99], [-2.1, 6.47, 7.16], [-4.2, 4.08, 6.98], [-4.21, 4.3, 9.82], [-2.1, 6.2, 9.94], [-2.1, 6.31, 12.96], [-4.2, 4.2, 12.96], [-4.2, 4.2, 15.93], [-2.1, 6.31, 15.93], [-2.1, 6.31, 18.9], [-4.2, 4.2, 18.9], [-4.2, 4.2, 21.88], [-2.1, 6.31, 21.88], [-2.29, 6.3, 24.93], [-4.2, 4.19, 24.84], [-4.54, 4.34, 27.67], [-2.2, 6.15, 27.7], [-2.1, 10.68, 7.16], [-4.2, 8.29, 6.98], [-4.21, 8.5, 9.82], [-2.1, 10.41, 9.94], [-2.1, 10.51, 12.96], [-4.2, 8.41, 12.96], [-4.2, 8.41, 15.93], [-2.1, 10.51, 15.93], [-2.1, 10.51, 18.9], [-4.2, 8.41, 18.9], [-4.2, 8.41, 21.88], [-2.1, 10.51, 21.88], [-2.33, 10.47, 24.89], [-4.19, 8.37, 24.8], [-4.32, 8.83, 28.43], [-2.18, 10.5, 27.66], [-6.3, 6.47, 7.16], [-4.2, 12.49, 6.98], [-4.21, 12.7, 9.82], [-6.3, 6.2, 9.94], [-6.31, 6.31, 12.96], [-4.2, 12.61, 12.96], [-4.2, 12.61, 15.93], [-6.31, 6.31, 15.93], [-6.31, 6.31, 18.9], [-4.2, 12.61, 18.9], [-4.2, 12.61, 21.88], [-6.31, 6.31, 21.88], [-6.53, 6.37, 25.0], [-4.18, 12.59, 24.79], [-4.3, 12.75, 27.86], [-6.38, 6.33, 27.78], [-10.51, 10.68, 7.16], [-8.41, 16.69, 6.98], [-0.0, 0.09, 9.82], [-10.51, 10.41, 9.94], [-10.51, 10.51, 12.96], [0.0, 0.0, 12.96], [0.0, 0.0, 15.93], [-10.51, 10.51, 15.93], [-10.51, 10.51, 18.9], [0.0, 0.0, 18.9], [0.0, 0.0, 21.88], [-10.51, 10.51, 21.88], [-10.6, 10.61, 25.0], [-12.56, 8.43, 24.96], [3.89, 8.44, 27.79], [-10.54, 10.6, 27.76], [2.1, 6.47, 7.16], [0.0, 4.08, 6.98], [-0.0, 4.3, 9.82], [2.1, 6.2, 9.94], [2.1, 6.31, 12.96], [0.0, 4.2, 12.96], [0.0, 4.2, 15.93], [2.1, 6.31, 15.93], [2.1, 6.31, 18.9], [0.0, 4.2, 18.9], [0.0, 4.2, 21.88], [2.1, 6.31, 21.88], [1.89, 6.31, 24.99], [0.03, 4.2, 24.81], [-0.19, 4.04, 27.99], [1.93, 6.37, 27.84], [-2.1, 2.27, 7.16], [0.0, 8.29, 6.98], [-0.0, 8.5, 9.82], [-2.1, 2.0, 9.94], [-2.1, 2.1, 12.96], [0.0, 8.41, 12.96], [0.0, 8.41, 15.93], [-2.1, 2.1, 15.93], [-2.1, 2.1, 18.9], [0.0, 8.41, 18.9], [0.0, 8.41, 21.88], [-2.1, 2.1, 21.88], [-2.3, 2.12, 25.02], [0.01, 8.4, 24.8], [-0.46, 8.31, 27.93], [-2.18, 2.05, 27.81], [-9.77, 8.27, 41.02], [-5.86, 14.43, 39.92], [3.19, 7.72, 40.07], [-6.09, 15.0, 37.46], [3.7, 7.51, 37.34], [-9.72, 13.35, 37.08], [-8.33, 15.99, 34.61], [-9.32, 13.52, 34.56], [-8.49, 7.51, 33.95], [-9.1, 13.16, 31.03], [-10.7, 11.26, 31.62], [-10.81, 8.82, 31.01], [1.16, 3.23, 41.02], [-11.75, 9.39, 39.92], [-2.69, 2.68, 40.07], [0.63, 1.55, 37.46], [-2.18, 2.46, 37.34], [1.21, 8.31, 37.08], [-1.65, 2.61, 34.6], [1.77, 8.49, 34.48], [-10.36, 11.02, 34.13], [2.39, 8.8, 31.51], [1.24, 6.24, 31.25], [-0.29, 3.94, 30.9], [-0.52, 6.59, 41.02], [-0.82, 4.34, 39.92], [-4.37, 6.04, 40.07], [-1.05, 4.91, 37.46], [-3.86, 5.83, 37.34], [-4.68, 3.27, 37.08], [-3.33, 5.93, 34.57], [-4.2, 3.46, 34.59], [0.82, 6.03, 33.87], [-4.17, 3.52, 30.89], [0.02, 9.54, 31.72], [-1.31, 7.75, 30.61], [-2.2, 9.96, 41.02], [-2.5, 7.71, 39.92], [-6.05, 9.4, 40.07], [-2.73, 8.28, 37.46], [-5.55, 9.19, 37.34], [-6.36, 6.63, 37.08], [-5.02, 9.31, 34.67], [-5.92, 6.84, 34.46], [-0.88, 9.35, 34.06], [-5.41, 6.94, 31.54], [-6.3, 4.61, 31.69], [-3.58, 9.85, 30.96], [-3.88, 13.32, 41.02], [-4.18, 11.07, 39.92], [-7.74, 12.77, 40.07], [-4.41, 11.64, 37.46], [-7.23, 12.55, 37.34], [-8.04, 9.99, 37.08], [-6.79, 12.66, 34.56], [-7.61, 10.14, 34.34], [-2.59, 12.58, 34.12], [-7.14, 10.32, 31.71], [-7.9, 7.91, 31.44], [-4.39, 12.71, 30.72]], "relaxed_positions_A": [[-6.3, 10.68, 7.16], [-8.41, 8.29, 6.98], [-8.41, 8.5, 9.82], [-6.3, 10.41, 9.94], [-6.31, 10.51, 12.96], [-8.41, 8.41, 12.96], [-8.41, 8.41, 15.93], [-6.31, 10.51, 15.93], [-6.31, 10.51, 18.9], [-8.41, 8.41, 18.9], [-8.41, 8.41, 21.88], [-6.31, 10.51, 21.88], [-6.4, 10.59, 25.15], [-8.43, 8.42, 24.84], [-8.92, 8.45, 29.02], [-6.34, 10.62, 27.93], [-6.3, 14.88, 7.16], [-8.41, 12.49, 6.98], [-8.41, 12.7, 9.82], [-6.3, 14.61, 9.94], [-6.31, 14.71, 12.96], [-8.41, 12.61, 12.96], [-8.41, 12.61, 15.93], [-6.31, 14.71, 15.93], [-6.31, 14.71, 18.9], [-8.41, 12.61, 18.9], [-8.41, 12.61, 21.88], [-6.31, 14.71, 21.88], [-6.31, 14.88, 25.17], [-8.4, 12.63, 24.93], [-8.77, 12.75, 27.97], [-6.28, 14.75, 28.04], [-2.1, 6.47, 7.16], [-4.2, 4.08, 6.98], [-4.21, 4.3, 9.82], [-2.1, 6.2, 9.94], [-2.1, 6.31, 12.96], [-4.2, 4.2, 12.96], [-4.2, 4.2, 15.93], [-2.1, 6.31, 15.93], [-2.1, 6.31, 18.9], [-4.2, 4.2, 18.9], [-4.2, 4.2, 21.88], [-2.1, 6.31, 21.88], [-2.22, 6.37, 24.95], [-4.24, 4.19, 24.85], [-4.49, 4.37, 27.67], [-2.23, 6.2, 27.72], [-2.1, 10.68, 7.16], [-4.2, 8.29, 6.98], [-4.21, 8.5, 9.82], [-2.1, 10.41, 9.94], [-2.1, 10.51, 12.96], [-4.2, 8.41, 12.96], [-4.2, 8.41, 15.93], [-2.1, 10.51, 15.93], [-2.1, 10.51, 18.9], [-4.2, 8.41, 18.9], [-4.2, 8.41, 21.88], [-2.1, 10.51, 21.88], [-2.28, 10.54, 24.94], [-4.23, 8.39, 24.83], [-4.34, 8.82, 28.29], [-2.18, 10.53, 27.72], [-6.3, 6.47, 7.16], [-4.2, 12.49, 6.98], [-4.21, 12.7, 9.82], [-6.3, 6.2, 9.94], [-6.31, 6.31, 12.96], [-4.2, 12.61, 12.96], [-4.2, 12.61, 15.93], [-6.31, 6.31, 15.93], [-6.31, 6.31, 18.9], [-4.2, 12.61, 18.9], [-4.2, 12.61, 21.88], [-6.31, 6.31, 21.88], [-6.46, 6.44, 25.06], [-4.24, 12.59, 24.81], [-4.3, 12.75, 27.83], [-6.36, 6.35, 27.84], [-10.51, 10.68, 7.16], [-8.41, 16.69, 6.98], [-0.0, 0.09, 9.82], [-10.51, 10.41, 9.94], [-10.51, 10.51, 12.96], [0.0, 0.0, 12.96], [0.0, 0.0, 15.93], [-10.51, 10.51, 15.93], [-10.51, 10.51, 18.9], [0.0, 0.0, 18.9], [0.0, 0.0, 21.88], [-10.51, 10.51, 21.88], [-10.54, 10.67, 25.03], [-12.6, 8.41, 24.97], [3.92, 8.49, 27.77], [-10.58, 10.62, 27.8], [2.1, 6.47, 7.16], [0.0, 4.08, 6.98], [-0.0, 4.3, 9.82], [2.1, 6.2, 9.94], [2.1, 6.31, 12.96], [0.0, 4.2, 12.96], [0.0, 4.2, 15.93], [2.1, 6.31, 15.93], [2.1, 6.31, 18.9], [0.0, 4.2, 18.9], [0.0, 4.2, 21.88], [2.1, 6.31, 21.88], [1.96, 6.38, 25.01], [-0.02, 4.2, 24.84], [-0.22, 4.1, 27.99], [1.96, 6.37, 27.84], [-2.1, 2.27, 7.16], [0.0, 8.29, 6.98], [-0.0, 8.5, 9.82], [-2.1, 2.0, 9.94], [-2.1, 2.1, 12.96], [0.0, 8.41, 12.96], [0.0, 8.41, 15.93], [-2.1, 2.1, 15.93], [-2.1, 2.1, 18.9], [0.0, 8.41, 18.9], [0.0, 8.41, 21.88], [-2.1, 2.1, 21.88], [-2.23, 2.19, 25.04], [-0.03, 8.39, 24.82], [-0.39, 8.33, 27.88], [-2.19, 2.06, 27.84], [-9.65, 8.25, 41.07], [-5.75, 14.41, 39.98], [3.31, 7.7, 40.13], [-5.98, 14.98, 37.51], [3.82, 7.49, 37.39], [-9.61, 13.33, 37.14], [-8.27, 16.05, 34.7], [-9.28, 13.57, 34.58], [-8.41, 7.57, 34.0], [-9.13, 13.18, 31.01], [-10.72, 11.29, 31.67], [-10.75, 8.84, 31.08], [1.28, 3.21, 41.07], [-11.63, 9.37, 39.98], [-2.58, 2.66, 40.13], [0.75, 1.53, 37.51], [-2.07, 2.44, 37.39], [1.32, 8.29, 37.14], [-1.57, 2.67, 34.68], [1.82, 8.55, 34.52], [-10.31, 11.08, 34.2], [2.46, 8.79, 31.52], [1.18, 6.28, 31.34], [-0.31, 3.96, 30.97], [-0.4, 6.57, 41.07], [-0.7, 4.32, 39.98], [-4.26, 6.02, 40.13], [-0.93, 4.89, 37.51], [-3.75, 5.81, 37.39], [-4.56, 3.24, 37.14], [-3.28, 5.97, 34.66], [-4.13, 3.48, 34.61], [0.84, 6.11, 33.95], [-4.13, 3.51, 30.88], [0.08, 9.54, 31.73], [-1.15, 7.67, 30.62], [-2.09, 9.93, 41.07], [-2.38, 7.68, 39.98], [-5.94, 9.38, 40.13], [-2.61, 8.25, 37.51], [-5.43, 9.17, 37.39], [-6.24, 6.61, 37.14], [-5.02, 9.35, 34.7], [-5.86, 6.85, 34.48], [-0.82, 9.38, 34.07], [-5.37, 6.93, 31.6], [-6.25, 4.57, 31.72], [-3.76, 9.78, 30.92], [-3.77, 13.3, 41.07], [-4.07, 11.05, 39.98], [-7.62, 12.74, 40.13], [-4.3, 11.62, 37.51], [-7.11, 12.53, 37.39], [-7.92, 9.97, 37.14], [-6.74, 12.69, 34.63], [-7.58, 10.19, 34.37], [-2.54, 12.61, 34.16], [-7.18, 10.4, 31.72], [-7.9, 7.93, 31.43], [-4.33, 12.6, 30.71]], "largest_force_eV_per_A": 0.09}, "notes_on_the_results": {"warnings": ["The Fermi level has reached r²SCAN's own valence band, whose carriers hold it back, so the barriers are less sure. The edges are read just behind the relaxed atoms.", "A negative barrier's size isn't reliable, since the edges were corrected after the charge had settled, and the k-mesh misses the band's extremum. It means that there is little or no barrier, and that the other is about the gap.", "The joined cell has rearranged, moving an atom of Ge in GeTe by 1.3 Å and an atom of Te in SiTe₂ by 1.2 Å, and another search could end elsewhere.", "The crystals have begun to react or mix, and the values include that. These atoms have lost at least half of their shortest bonds to their own crystal, and are bonded to the other: 1 Te of SiTe₂ (from Si to Ge).", "Alone, the slab of SiTe₂ has rearranged, moving an atom of Te by 2.3 Å. Its bare levels are that slab's, and the work is measured against it."]}, "run_times": ["structure search with the learned potential PET-MAD and D3 (188 atoms): 427 s on 16 vCPUs (AMD EPYC).", "r²SCAN+rVV10 potentials and edges of a bulk crystal in our DFT code (2 atoms): 3 s on 16 vCPUs (AMD EPYC).", "HSE06 band edges of a bulk crystal in our DFT code (2 atoms): 5 s on 16 vCPUs (AMD EPYC).", "r²SCAN+rVV10 relaxation of a slab in our DFT code, 3 runs (60 to 188 atoms): 90 to 1,774 s each on 16 vCPUs (AMD EPYC).", "r²SCAN+rVV10 single point of a slab in our DFT code (188 atoms): 387 s on 60 vCPUs (Intel Xeon).", "r²SCAN+rVV10 single point of a slab in our DFT code, 2 runs (60 to 128 atoms): 65 to 195 s each on 16 vCPUs (AMD EPYC)."]}